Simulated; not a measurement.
{"formula": "KBa2P5", "space_group": "Cmc2_1", "property": "Bader charges", "method": {"name": "r²SCAN+rVV10, with Bader's analysis of the density", "program": "our DFT code", "known_error": "In our tests on over 100 crystals, our DFT code's and VASP's mean charges of an element differed by 0.01 e in the median, and by about 0.3 e at most, in perchlorates, where our DFT code's match a calculation with all the electrons."}, "notes": ["Sites are numbered by element in the order of the structure's list, and are given only where an element's atoms differ by 0.05 e or more.", "A Bader charge is not an oxidation state: in a salt it's usually smaller, and in an alloy it also counts how the atoms share the space.", "Our own script averages the atoms' charges, and gives any maximum of the density on a bond between two like atoms of a non-metal or metalloid to those atoms."], "caution": "The crystal's structure or ground state is in some doubt; see the notes after the results.", "values": {"mean_charges_e": {"K": 0.79, "Ba": 1.35, "P": -0.7}, "charges_of_unlike_sites_e": {"P1": -0.56, "P2": -0.77, "P3": -0.69}, "mean_basin_volumes_Å3": {"K": 21.7, "Ba": 27.2, "P": 27.9}}, "structure": {"cell": {"a": 7.384, "b": 10.249, "c": 11.395}, "sites": [["K", "4a", 0, 0.2434, 0], ["Ba", "4a", 0, 0.1409, 0.3757], ["Ba", "4a", 0, 0.4077, 0.6677], ["P", "4a", 0, 0.0667, 0.6593], ["P", "8b", 0.1548, 0.4395, 0.3992], ["P", "8b", 0.2448, 0.1576, 0.7356]], "relaxed_in": "r²SCAN+rVV10", "starting_structure": "a guess, made by putting other elements into another crystal's structure, and relaxing or resizing it with learned potentials"}, "ground_state": {"method": "r²SCAN+rVV10", "program": "our DFT code", "energy_above_hull_meV_per_atom": 7, "magnetic_order": "none"}, "notes_on_the_results": {"notes": ["The remaining notes are on the crystal's structure and ground state.", "At its size, the gap in r²SCAN+rVV10 is typically 20 to 40% too narrow, by our tests, and can be under half the real one."]}, "run_times": {"this_property": ["Our DFT code, r²SCAN+rVV10 single point with Bader charges (16 atoms, 108 k-points): 14 s on 16 vCPUs (Intel Xeon)."]}}